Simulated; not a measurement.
{"formula": "Rb3CmSb2O6", "space_group": "P-3m1", "property": "magnetic ground state among collinear orders", "method": {"name": "r²SCAN", "program": "dft", "known_error": "On compounds of Ce, Yb and the actinides in our tests, it told rightly whether a magnet has a net moment or is an antiferromagnet in 29 of 41, and gave moments to 30 of 43 that have no magnetic order."}, "notes": ["The moments are spins alone, and a site's is that within a sphere whose radius is about 0.4 of its atom's shortest bond.", "The values with spin–orbit coupling rest on a further run, with no atom moved and the spins started along c. All the others leave it out.", "Nearly all the compounds of Cm from which the hull is built are copies of like elements' compounds, so a missing competing phase is likelier than usual.", "The gap in r²SCAN is typically 20 to 30% too narrow, by our tests.", "With spin–orbit coupling a gap in r²SCAN is usually too narrow, so it needn't be nearer the real one than the gap without.", "The nearest spins form triangles, whose three spins can't all be opposed. So a non-collinear order, which this search leaves out, may be lower."], "caution": "Some of these results are doubtful; see the notes after them.", "structure": {"cell": {"a": 6.213, "c": 7.496}, "sites": [["Rb", "1a", 0, 0, 0], ["Rb", "2d", "1/3", "2/3", 0.3458], ["Cm", "1b", 0, 0, 0.5], ["Sb", "2d", "1/3", "2/3", 0.8102], ["O", "6i", 0.1754, 0.8246, 0.6861]], "relaxed_in": "r²SCAN", "starting_structure": "a guess, made by putting other elements into another crystal's structure, with its cell estimated from like compounds, by learned potentials and a fit to DFT's volumes"}, "values": {"magnetic_order": "antiferromagnetic", "kind_of_order_is_decided_in_this_method": true, "net_moment_μB_per_formula_unit": 0.0, "site_moments_μB": {"Cm": [6.4, -6.4]}, "with_spin_orbit": {"sizes_of_spin_moments_μB": {"Cm": 6.22}}, "without_it_on_the_same_k_points": {"sizes_of_spin_moments_μB": {"Cm": 6.4}}, "list_of_orders": [{"order": "the ground state's order (spins opposed in 2/3 of the Cm–Cm pairs at 6.21 Å and none at 7.50 Å)", "energy_meV_per_magnetic_atom": -1.2}, {"order": "spins opposed in 2/3 of the Cm–Cm pairs at 6.21 Å and all at 7.50 Å", "energy_meV_per_magnetic_atom": -1.2}, {"order": "spins opposed in none of the Cm–Cm pairs at 6.21 Å and all at 7.50 Å", "energy_meV_per_magnetic_atom": -0.1}, {"order": "parallel spins", "energy_meV_per_magnetic_atom": 0}]}, "ground_state": {"method": "r²SCAN", "program": "dft", "energy_above_hull_meV_per_atom": 0}, "notes_on_the_results": {"notes": ["By their coarse meshes of k-points, the list's energies can be several meV off.", "Spins are opposed in 2/3 of the Cm–Cm pairs at 6.21 Å and in none at 7.50 Å. The spins form alternating (100) layers, 5.4 Å apart. With its spins parallel, the net moment is 7.00 μB per formula unit, which counts the spin outside the spheres too.", "This is the lowest state found from four collinear starts. The list's distances and energies, per Cm, are from rougher runs with fewer k-points, on the structure relaxed from parallel spins. With the full k-points, and relaxed only where that promised a gain, this state lies 1.2 meV per Cm below parallel spins. Relaxing this order promised next to no gain, so its structure is the one to which the parallel start relaxed."]}}